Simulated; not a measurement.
{"reaction": "Pt(CH3)2(cod) + HBr → Pt(CH3)(cod)Br + CH4", "what": "Protolysis in the gas: the Br of HBr takes the place of CH3 on Pt, and that leaves with its H.", "abbreviations": {"cod": "1,5-cyclooctadiene, C8H12"}, "about": "One reaction of two uncharged molecules in the gas. The first is a precursor for atomic layer or chemical vapour deposition, a fragment of one or the product of its earlier exchanges, and the other a co-reactant, etchant, by-product or radical that it may meet. Such reactions run where doses overlap, and are only analogues of those on a surface. The reaction was listed by rule, so the same pair may react faster in another way, and its molecules may never have been made. Each is taken as a monomer, though some, such as BH3 and many of Al's, dimerise. Formulas show which atoms are joined, and no multiple bonds.", "method": {"program": "PySCF 2.15.1, in Gaussian basis sets with density fitting. Elements beyond Kr have scalar-relativistic core potentials, and lighter ones no relativity.", "search": "The learned potential OrbMol-v2 searched each molecule's shapes, conformers and spins. It sought the path from random guesses with the bonds half made, and by drawing the free molecules together, and followed each saddle down on both sides. Isomers of one complex are taken to interconvert freely.", "structures": "The lowest few forms of each molecule and the lowest path's saddles were relaxed in ωB97X-D3(BJ), in def2-TZVP with def2-SVP on C and H. So were that path's intermediates, and the reactants' complex and the deepest one where the potential binds them by over 34 kJ/mol, in one whole spin. That functional also gave the harmonic vibrations (by finite differences), the dipoles, the Mayer bond orders and the Hirshfeld charges, whose free atoms are spherical, spin-restricted Hartree–Fock ones.", "energies": "Single points on those structures in def2-TZVPD, with no counterpoise correction. ωB97M-V is the main method, and each molecule has the spin that is lowest in it. Open shells are unrestricted, and so is a singlet saddle, pair's complex or molecule with a partly filled d shell, where ωB97X-D3(BJ) finds that lower. Those states were tested for stability only in that functional, from which the others start. The d⁰ molecules of Cr, Ru and Os were tested too, unless a doubt says otherwise, but are taken as open shells only where all four functionals prefer that by 8 kJ/mol or more, since exact exchange favours it. Other singlet molecules are restricted and untested. r²SCAN has no exact exchange, and usually puts barriers too low. Spin–orbit coupling is left out, but for the levels of free O, OH and halogen atoms, which are from separate first-order PBE0 runs in our DFT code.", "thermal_terms": "Ideal gases at 1 bar, of rigid rotors with unscaled harmonic vibrations, each in one conformer. The entropy of modes under about 100 cm⁻¹ is damped by Grimme's formula. All the methods share these terms.", "rates": "Transition-state theory from the free reactants over each saddle, with Eckart's tunnelling. That is in series with their meeting, as hard spheres 5 Å across, and with the products' parting, by detailed balance with such a meeting (or for a single product, with its falling apart at kT/h). They're forward rates, in the limit of high pressure, with any complex in a steady state. An error of 10 kJ/mol changes one eightfold at 300 °C. The shared entropies' error can be tenfold too, and isn't in the spread."}, "known_errors": ["Against measurements on small molecules, ωB97M-V missed three of our five marks. Its reaction enthalpies are off by 7 kJ/mol on average (8%) in 27 cases with no transition metal, which passed, and by 20 (24%) in 14 with one, which missed. Its 16 rates of abstraction are off threefold on average, which passed. Its 12 other rates are off twentyfold, and their changes between like cases by 106%, which missed. The worst are its only two of transition metals: Ti(NMe2)4 with NH3 is ten million times too slow, for no known reason, and Fe(CO)4 with H2, which changes spin, 20,000 times too fast. Its 20 activation energies are off by 7 kJ/mol (42%), which missed. In that order CCSD(T), which lacks that Ti case, is off by 6%, 16%, elevenfold, eightfold and 21%. Four more cases have no calculated rate. Nearly all the rates are of silanes and germanes, and none is of Mo, W, Ru, Rh or Ir, nor of an exchange between centres, a silylation, an addition to an oxo or a transfer of O.", "In 47 random cases with a rate, most of them small, a separate search from other random starts gave one over ten times higher in 1 (2%), by 300,000 times, and over ten times lower in 2.", "DFT refines only the potential's lowest saddle for a stage, unless that fails. "], "molecules": {"Pt(CH3)2(cod)": {"spin": "singlet", "reacting_bonds": ["Pt–C 2.06 Å, order 0.93"], "charges_e": ["Pt +0.36"], "dipole_D": 3.82, "symmetry_number": 2}, "HBr": {"spin": "singlet", "reacting_bonds": ["H–Br 1.42 Å, order 0.99"], "dipole_D": 0.95, "symmetry_number": 1}, "Pt(CH3)(cod)Br": {"spin": "singlet", "reacting_bonds": ["Pt–Br 2.43 Å, order 0.76"], "charges_e": ["Pt +0.37"], "dipole_D": 6.79, "symmetry_number": 1}, "CH4": {"spin": "singlet", "reacting_bonds": ["H–C 1.10 Å, order 1.00"], "dipole_D": 0.0, "symmetry_number": 12}}, "reaction_enthalpy_at_298_K_kJ_mol": {"ωB97M-V": -141.7, "PW6B95-D3(BJ)": -148.9, "PBE0-D3(BJ)": -144.4, "r²SCAN-D4": -143.7, "range": "7.2 kJ/mol, 5% of their mean size", "signs": "agree"}, "of_which_zero_point_kJ_mol": 9.7, "reaction_entropy_at_298_K_J_mol_K": -3.4, "ωB97M-V_reaction_free_energy_at_1_bar_kJ_mol": {"100 °C": -140.2, "200 °C": -139.3, "300 °C": -138.1, "400 °C": -136.7}, "paths": [{"whole_spin": "singlet", "tries": 232, "path": "The lowest found. A lower one may exist.", "stages": [{"imaginary_mode_cm-1": "1095i", "enthalpy_over_the_free_reactants_at_298_K_kJ_mol": {"ωB97M-V": 29.5, "PW6B95-D3(BJ)": 25.4, "PBE0-D3(BJ)": 14.2, "r²SCAN-D4": 12.4, "range": "17.1 kJ/mol, 84% of their mean size", "signs": "agree"}, "of_which_zero_point_kJ_mol": 2.0, "entropy_at_298_K_J_mol_K": -150.7, "parting": ["Pt–C 2.19 Å, order 0.60", "H–Br 1.78 Å, order 0.48"], "forming": ["Pt–Br 3.23 Å, order 0.17", "H–C 1.42 Å, order 0.37"], "other_bonds_between_the_two": ["Pt–H 1.95 Å, order 0.14"], "charge_on_the_first_reactants_atoms_e": 0.35, "structure_Å": "Pt 0.00 0.00 0.00; C 1.40 0.34 -1.64; H 2.48 0.15 -1.50; H 1.26 1.14 -2.38; H 0.95 -0.57 -2.08; C -1.37 1.03 -1.11; H -1.37 0.67 -2.15; H -2.40 0.95 -0.72; H -1.08 2.10 -1.12; C -1.51 -0.95 1.20; H -2.41 -0.98 0.58; C -1.17 0.30 1.76; H -1.83 1.14 1.53; C -0.24 0.54 2.92; H -0.80 0.43 3.87; H 0.08 1.59 2.86; C 1.01 -0.36 2.94; H 0.81 -1.31 3.45; H 1.79 0.14 3.53; C 1.57 -0.64 1.56; H 2.43 -0.04 1.26; C 1.25 -1.73 0.77; H 1.92 -1.95 -0.07; C 0.24 -2.81 1.10; H 0.72 -3.57 1.75; H -0.02 -3.32 0.16; C -1.05 -2.29 1.76; H -0.93 -2.20 2.85; H -1.85 -3.03 1.60; Br 1.72 2.70 0.43; H 1.34 1.30 -0.59"}], "lowest_complexes_found": [{"what": "the reactants' complex", "enthalpy_over_the_free_reactants_at_298_K_kJ_mol": {"ωB97M-V": -28.7, "PW6B95-D3(BJ)": -29.9, "PBE0-D3(BJ)": -36.4, "r²SCAN-D4": -38.4, "range": "9.7 kJ/mol, 29% of their mean size", "signs": "agree"}, "entropy_at_298_K_J_mol_K": -130.9, "parting": ["Pt–C 2.06 Å, order 0.98", "H–Br 1.46 Å, order 0.80"], "forming": ["Pt–Br 3.61 Å, order 0.12", "H–C 2.61 Å, order 0.00"], "other_bonds_between_the_two": ["Pt–H 2.16 Å, order 0.12"], "charge_on_the_first_reactants_atoms_e": 0.08}]}], "rates": {"°C": [100, 200, 300, 400], "log10_rate_constant_cm3_per_molecule_and_s": {"ωB97M-V": [-18.1, -17.3, -16.7, -16.3], "PW6B95-D3(BJ)": [-17.6, -16.8, -16.3, -15.9], "PBE0-D3(BJ)": [-16.0, -15.6, -15.3, -15.1], "r²SCAN-D4": [-15.8, -15.4, -15.1, -14.9], "range": [2.3, 1.9, 1.6, 1.4]}, "ωB97M-V_log10_chance_per_collision": [-8.6, -7.8, -7.2, -6.8], "ωB97M-V_limited_at_300_°C_by": "a saddle", "ωB97M-V_tunnelling_factor_at_the_highest_saddle": [2.2, 1.6, 1.4, 1.3]}, "run_times": ["search over shapes, conformers and spins, with the learned potential OrbMol-v2, 2 runs (26 to 29 atoms): 129 to 180 s each on 16 vCPUs (AMD EPYC).", "ωB97X-D3(BJ) relaxations and vibrations, and single points in four functionals, in PySCF, 2 runs (26 to 29 atoms): 2,460 to 5,491 s each on 8 vCPUs (AMD EPYC, Intel Xeon).", "search over shapes, conformers and spins, with the learned potential OrbMol-v2, 2 runs (2 to 5 atoms): 9 to 14 s each on 4 vCPUs (AMD EPYC, Intel Xeon).", "ωB97X-D3(BJ) relaxations and vibrations, and single points in four functionals, in PySCF, 2 runs (2 to 5 atoms): 10 to 15 s each on 4 vCPUs (AMD EPYC).", "search for a reaction's path, with the learned potential OrbMol-v2, 2 runs (31 atoms): 1,252 to 1,944 s each on 16 vCPUs (AMD EPYC, Intel Xeon).", "ωB97X-D3(BJ) saddle search and vibrations, and single points in four functionals, in PySCF (31 atoms): 6,027 s on 16 vCPUs (AMD EPYC).", "ωB97X-D3(BJ) relaxation of a complex, its vibrations, and single points in four functionals, in PySCF (31 atoms): 4,592 s on 16 vCPUs (AMD EPYC)."]}